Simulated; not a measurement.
{"formula": "Ba4TiIr3O12", "space_group": "R-3m", "property": "magnetic ground state among collinear orders", "method": {"name": "r²SCAN", "program": "dft", "known_error": "On oxides and halides that come out as metals without a U in our tests, it told rightly whether a magnet has a net moment or is an antiferromagnet in 25 of 44, and gave moments to 32 of 38 that have no magnetic order. Its competing phases and elements may have used any of our builds. Put on one zero, their energies agreed within 0.13 meV per atom in nine of ten, but about one magnetic run in fifty ended in another state."}, "notes": ["The moments are spins alone, and a site's is that within a sphere whose radius is about 0.4 of its atom's shortest bond.", "A label such as Ir1 counts that element's sites, in the structure's order.", "The values with spin–orbit coupling rest on a further run, with no atom moved and the spins started along c. All the others leave it out.", "This is the lowest state found from seven collinear starts.", "Without a U, r²SCAN can turn an insulating oxide or halide with moments into a metal.", "r²SCAN can give a metal moments that are too large, or that the real one lacks, and can choose the wrong order."], "caution": "Some of these results are doubtful; see the notes after them.", "structure": {"cell": {"a": 5.739, "c": 28.5}, "sites": [["Ba", "6c", 0, 0, 0.1261], ["Ba", "6c", 0, 0, 0.2888], ["Ti", "3a", 0, 0, 0], ["Ir", "3b", 0, 0, 0.5], ["Ir", "6c", 0, 0, 0.4113], ["O", "18h", 0.1593, 0.8407, 0.456], ["O", "18h", 0.1641, 0.8359, 0.0392]], "relaxed_in": "r²SCAN", "starting_structure": "a guess, made by putting other elements into another crystal's structure, and relaxing or resizing it with learned potentials"}, "values": {"magnetic_order": "ferromagnetic", "kind_of_order_is_decided_in_this_method": false, "net_moment_μB_per_formula_unit": 0.69, "magnetisation_T": 0.03, "site_moments_μB": {"Ir1": 0.05, "Ir2": 0.11}, "spin_polarisation_at_fermi_level_percent": -20, "with_spin_orbit": {"net_spin_moment_μB_per_formula_unit": 0.69}, "without_it_on_the_same_k_points": {"net_spin_moment_μB_per_formula_unit": 0.66}}, "ground_state": {"method": "r²SCAN", "program": "dft", "energy_above_hull_meV_per_atom": 0}, "notes_on_the_results": {"notes": ["Its moments are too faint for the states to be ranked, so the kind of order isn't decided.", "The polarisation is averaged over about 0.1 eV, and is negative since it favours the minority spin.", "The ground state's Fermi level lies about 0.8 eV below a gap of about 1.5 eV, with 3 holes between them for every 20 atoms. It isn't a half-metal: the majority spin has a gap of 0.22 eV, but the Fermi level lies 0.07 eV below it.", "Spin–orbit coupling takes the ground state's density of states at the Fermi level from 0.33 to 0.40 per eV per atom."]}}